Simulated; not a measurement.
{"property": "structure and energy of a dislocation's core", "host": "BN", "host_structure": "zinc-blende", "dislocation": "perfect 60° dislocation", "burgers_vector": "1/2⟨110⟩, 2.55 Å long", "line": "⟨110⟩", "glide_plane": "{111}", "form": "N core: another bonding, which relaxed from the start 'shuffle set, reconstructed', split or spread over 5 Å; B core: another bonding, which relaxed from the start 'shuffle set, reconstructed'", "series": "The perfect 60° dislocation by host and by form, and the dislocations of c-BN.", "cell": "A periodic cell of 288 atoms, 5.1 Å long along the line, has two straight dislocations of opposite sign. Each lies 12 Å from the nearest other, and the cell was strained to cancel its mean stress, except along the line. They were begun undissociated, and the cell is too small for widely split partials. The two cores are chemically unlike, and can carry opposite charges, which shifts each one's electrostatic potential.", "method": "Plane-wave PAW DFT, at 0 K, with no vibrations or spin–orbit coupling. Every run has a cutoff of 330 eV (the middle of its fade, and below the program's default for many elements) and Gaussian smearing of 0.01 eV. r²SCAN relaxed the structures, at its own lattice. The values in HSE06 and a dielectric-dependent r²SCAN hybrid (22.4% exact exchange, which is 1/ε∞ in r²SCAN) are single points on those. Each supercell's energy follows the DFT code's search for lower electronic states, magnetic ones included. Forces are under 0.005 eV/Å on a 1×1×2 k-mesh that is shifted by a quarter step. The final energies and bands are on Γ-centred meshes, of 1×1×6 in r²SCAN, and 1×1×4 in HSE06 and the dielectric-dependent r²SCAN hybrid.", "search": "Classical potentials, fitted to other crystals of this sort or to this one, relaxed 9527 starts from elasticity, some after heating. DFT relaxed 4 of their low or well-known forms. The learned potential PET-MAD then relaxed 320 random leaps from the lowest, and DFT relaxed 2 of its other forms. Only neutral, stoichiometric cells of this period were tried.", "definition": "Energies are for each Å of one dislocation, as the mean of the two. The excess is over the same atoms in the perfect crystal, and depends on this cell. The core's energy is that less the array's anisotropic elastic energy, such that a lone dipole of width d along x has 2 E_core + 2 K ln(d/b). So it depends on the choice of b as the core's radius. The excess volume is the cell's over the crystal's for the same atoms, at the crystal's length along the line. Forms are compared by the core's energy, with r²SCAN's elastic energies in every method.", "known_errors": "This kind of calculation missed its check against measurements. Only 4 of 11 HSE06 level depths were within a factor of 1.5 (median error 61%), and those of partials in CdTe, ZnSe and GaN, which charge each other in these cells, were 680–850% too deep. r²SCAN matched 9 of 11 imaged forms, no better than guessing, missing AlN's edge and GaN's mixed core. Two spacings in CdTe were 1% and 11% too wide. Energies and bond lengths are unchecked. For the lowest forms of 12 partials and Lomer dislocations, a cell with 1.8 times the atoms changed the core's energy by 0.005 eV/Å (2%) on average, and the array's HSE06 gap by 0.05 eV (5%). Split and metallic cores can change several times as much. In 19 random cases, twice as many leaps from another seed found a lower form twice, by up to 0.015 eV/Å (4%), and once missed the first search's, by 0.07 eV/Å (12%). In 58 tests of r²SCAN, PBEsol and RPBE on small cells, these settings gave forces within 0.5% of those at 600 eV with the default cores.", "doubts": ["Some of these results are doubtful; see the notes after them."], "excess_energy_eV_per_ang": {"r²SCAN": 4.152, "HSE06": 4.256, "dielectric-dependent r²SCAN hybrid": 4.364}, "in_r²SCAN": {"core_energy_eV_per_ang": 2.122, "elastic_energy_eV_per_ang": 2.03, "prefactor_K_eV_per_ang": 1.425, "excess_volume_ang3_per_ang": 2.6, "crystal": {"lattice_ang": {"a": 3.61}, "stiffness_GPa": {"C11": 824, "C12": 175, "C44": 468}}}, "forms": {"energy_over_r²SCAN's_lowest_form_eV_per_ang": {"B core: another bonding, which relaxed from the start 'glide set, with a 5/7 ring and a single period'; N core: glide set, with a 5/7 ring and a single period (rings as seen along the line)": {"r²SCAN": 0.0, "HSE06": 0.0, "dielectric-dependent r²SCAN hybrid": 0.0}, "another bonding, which relaxed from the start 'glide set, with a 5/7 ring and its core atoms paired along the line' (rings as seen along the line)": {"r²SCAN": 0.175, "HSE06": 0.185, "dielectric-dependent r²SCAN hybrid": 0.192}, "N core: another bonding, which relaxed from the start 'shuffle set, reconstructed', split or spread over 5 Å; B core: another bonding, which relaxed from the start 'shuffle set, reconstructed'": {"r²SCAN": 0.529, "HSE06": 0.592, "dielectric-dependent r²SCAN hybrid": 0.621}}}, "Kohn_Sham_levels": {"about": "In eV above the perfect crystal's valence edge, as the potential at the atoms farthest from the cores places it, and at the mesh's k-points. Each lowest_empty_level includes any fall that r²SCAN finds on a mesh with 3×3 points across the line, which catches valleys away from Γ. They include the shifts from the array's strain. Where has_gap is false, bands overlap or are partly filled. bands has up to four filled and four empty ones that reach into the gap (in a magnetic cell each is one spin's), each as its lowest and highest level, its filling, and at its end nearest mid-gap its shares within 2.3 bonds of the N core and the B core (where an even spread gives 0.11).", "r²SCAN": {"crystal's_gap": 5.0, "highest_filled_level": 1.71, "lowest_empty_level": 1.7, "has_gap": false, "sum_of_the_moments'_sizes_muB": 0.58}, "HSE06": {"crystal's_gap": 5.79, "highest_filled_level": 2.09, "lowest_empty_level": 2.08, "has_gap": false, "sum_of_the_moments'_sizes_muB": 1.94, "bands": [[0.55, 1.12, 1.0, 0.84, 0.0], [0.89, 1.21, 1.0, 0.0, 0.91], [1.14, 1.63, 1.0, 0.74, 0.05], [1.73, 2.56, 0.42, 0.04, 0.86], [1.74, 2.66, 0.58, 0.85, 0.0], [2.87, 3.34, 0.0, 0.86, 0.0], [3.55, 3.84, 0.0, 0.0, 0.91], [3.62, 3.66, 0.0, 0.0, 0.9]]}, "dielectric-dependent r²SCAN hybrid": {"crystal's_gap": 6.68, "highest_filled_level": 2.4, "lowest_empty_level": 2.67, "has_gap": false, "sum_of_the_moments'_sizes_muB": 1.9}}, "structure_in_r²SCAN": {"about": "z is along the line, and y normal to {111}. The atoms nearest to a core are given as element, x, y and z in Å from its middle, and Löwdin charge in e (less the cell's mean). Atoms count as bonded within 1.2 times the crystal's bond, and like ones that share no unlike neighbour within 1.22 times their covalent radii's sum and 1.4 bonds (1.5 if both lack a neighbour). A core is named after the element of most of its oddly bonded atoms.", "cell_ang": [[12.17, -12.57, -0.54], [14.64, 12.57, 0.48], [0.0, 0.0, 5.11]], "N core": {"period_ang": 2.55, "in_5.11_ang_of_line": {"rings_of_3_4_5_or_7_atoms": {"5": 8, "7": 4}, "atoms_without_their_four_usual_neighbours": {"B bonded to 1 B and 3 N": 4, "N bonded to 3 B": 2, "N bonded to 3 B and 1 N": 4}}, "shortest_and_longest_bonds_ang": {"B–N": [1.46, 1.77], "N–N": [1.47, 1.48], "B–B": [1.75, 1.78]}, "least_and_greatest_bond_angle_deg": [89, 150], "least_and_greatest_Voronoi_volume_percent_over_the_crystal's": [-8.5, 19.1], "electron's_potential_energy_around_it_over_the_far_atoms'_eV": 0.19, "atoms": ["B -0.05 -0.11 0.36 0.20", "B -0.07 -0.11 2.91 0.21", "N 0.24 -1.03 4.20 -0.17", "N 0.24 -1.04 1.65 -0.17", "N -1.62 -0.08 0.21 -0.37", "N -1.62 -0.08 2.76 -0.37", "B 1.45 0.76 0.60 0.20", "B 1.47 0.76 3.16 0.22", "N 2.13 0.18 1.86 -0.34", "N 2.13 0.18 4.41 -0.34", "B 1.77 -1.31 1.77 0.37", "B 1.77 -1.31 4.32 0.37", "N -0.80 -2.08 4.13 -0.20", "N -0.80 -2.08 1.58 -0.20", "N -0.48 2.24 4.76 -0.42", "N -0.48 2.25 2.21 -0.37", "B -1.63 -1.62 0.26 0.37", "B -1.63 -1.62 2.81 0.37", "B -2.39 0.51 3.92 0.40", "B -2.39 0.51 1.36 0.40", "N 1.62 2.23 0.76 -0.37", "N 1.62 2.24 3.31 -0.37", "B -1.18 2.61 0.96 0.35", "B 0.90 2.72 4.64 0.37", "B -1.18 2.62 3.52 0.35", "B 0.91 2.72 2.09 0.37"]}, "B core": {"period_ang": 5.11, "in_5.11_ang_of_line": {"rings_of_3_4_5_or_7_atoms": {}, "atoms_without_their_four_usual_neighbours": {"B bonded to 3 N": 4, "N bonded to 3 B": 2}}, "shortest_and_longest_bonds_ang": {"B–N": [1.42, 1.75]}, "least_and_greatest_bond_angle_deg": [94, 124], "least_and_greatest_Voronoi_volume_percent_over_the_crystal's": [-10.3, 34.1], "electron's_potential_energy_around_it_over_the_far_atoms'_eV": 0.01, "atoms": ["B 1.29 0.01 3.78 0.23", "N -1.26 -0.43 0.56 -0.46", "N -1.33 -0.42 3.09 -0.42", "B 1.50 0.25 1.19 0.44", "B -1.76 0.19 4.41 0.39", "B -1.77 0.19 1.85 0.38", "B 0.41 -1.86 4.06 0.25", "N 0.97 1.66 3.57 -0.38", "N 1.00 1.69 1.03 -0.38", "N 2.12 -0.31 2.51 -0.36", "N 2.17 -0.30 5.10 -0.35", "B 0.38 -2.16 1.53 0.46", "B 0.14 2.21 2.19 0.40", "B 0.13 2.22 4.71 0.41", "N -1.49 1.78 4.54 -0.38", "N -1.49 1.78 1.99 -0.38", "B -1.60 -1.89 0.43 0.38", "B -1.62 -1.89 3.00 0.38", "N -0.96 -2.45 4.21 -0.37", "N 1.07 -2.41 0.24 -0.35", "N 1.08 -2.44 2.77 -0.35", "N -1.00 -2.49 1.66 -0.37"]}}, "notes_on_the_results": {"doubts": ["In r²SCAN this cell has little or no gap, so its energy and structure may depend on the few k-points along the line, and a hybrid's gap or moments there can be false.", "A core is split or spread over 5 Å, so its parts lie nearer to the other dislocation than its middle does, and its energy depends on this cell more than a compact one's.", "The DFT code warned of uneven_filling in the dielectric-dependent r²SCAN hybrid.", "The DFT code warned of unstable_filling in HSE06."]}, "run_times": ["r²SCAN relaxations of a clean dipole's atoms and cell, in the DFT code, 3 runs (288 atoms): 223 to 1,592 s each on 8 vCPUs (AMD EPYC).", "r²SCAN band edges of a clean dipole, in the DFT code, 2 runs (288 atoms): 71 to 100 s each on 16 vCPUs (AMD EPYC).", "r²SCAN band edges of a clean dipole, in the DFT code (288 atoms): 45 s on one H100.", "r²SCAN single point of a clean dipole, with a search for lower electronic states, in the DFT code (288 atoms): 527 s on 8 vCPUs (AMD EPYC).", "HSE06 single point of a clean dipole, with a search for lower electronic states, in the DFT code (288 atoms): 74 s on one H200.", "dielectric-dependent r²SCAN hybrid single point of a clean dipole, with a search for lower electronic states, in the DFT code (288 atoms): 57 s on one H200.", "a search for other forms of the cores, with the learned potential PET-MAD, 2 runs (288 atoms): 935 to 1,218 s each on 16 vCPUs (AMD EPYC).", "r²SCAN single point of the perfect supercell, with a search for lower electronic states, in the DFT code (288 atoms): 103 s on 8 vCPUs (AMD EPYC).", "HSE06 single point of the perfect supercell, with a search for lower electronic states, in the DFT code (288 atoms): 18 s on one H200.", "dielectric-dependent r²SCAN hybrid single point of the perfect supercell, with a search for lower electronic states, in the DFT code (288 atoms): 24 s on one H200."]}